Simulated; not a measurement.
{"material": "Pm-3m PdCu₃(100) on Fd-3m Y₂Ti₂O₇(100)", "family": "metals on semiconductors and insulators", "design": {"substrate": "Y2Ti2O7", "film": "PdCu3", "fit": 1}, "method": "One abrupt interface between two stoichiometric slabs in vacuum, at 0 K, with the film strained to the substrate. Indices are on the axes of each space group's standard setting. Each crystal was relaxed beforehand in r²SCAN+rVV10 in VASP. The learned potential PET-MAD ranked its faces and endings, and with D3 chose the arrangement, and but for magnetic metals and some other magnets set the film's thinning and inner displacements and each slab's far face, which DFT holds as they are. r²SCAN+rVV10 in our DFT code (PAW, 480 eV, dipole correction) relaxed up to 6 Å on each side of the interface, and the same atoms of each slab alone, for up to three pairs of endings. The values are those of the pair with the highest work of separation less the cost of its two cuts, which is the potential's less what the bare slabs gain in DFT. Band edges are those of the unstrained bulk crystals in HSE06, plus any spin–orbit shift from r²SCAN in VASP, lined up by the atoms' potentials in each slab's middle, and followed to the interface along any field there.", "check_against_measurements": {"summary": "The barriers were compared with published measurements on 249 pairs, whatever face was measured and with a pair's two barriers related by its measured gap, and were 0.45 eV off for electrons and 0.53 for holes (root mean square), with the largest misses on wide gaps. Their differences between two substrates under one metal beat predicting none, though for electrons only narrowly without the gaps of over 5 eV, but those between two metals on one substrate didn't: they were 0.44 eV off against 0.38, though 70% of those measured at 0.2 eV or more had the right sign. The works were compared with those of 62 pairs, mostly from liquid drops on ceramics or glass and then raised by 28% (the median by which the solid metals' calculated surface energies exceed their liquids' measured surface tensions), and were 0.76 J/m² too high on average, most of all on nitrides, SiC and diamond, and their differences were worse than predicting none (1.04 against 0.54 J/m²). The dipole is unchecked. Where two metals' barriers were calculated to differ by 0.65 eV or more, the measured difference was typically a third of that, so a ranking of metals is the calculation's, and may not hold in real contacts. The 25 electron barriers that were calculated at 0.6 eV or less, with 1.5 eV or more for holes, were 0.5 eV too low on average. About a fifth of the library was added after this comparison: most of its magnets, ordered alloys and semimetals, every crystal of over 24 atoms, and those with Pr, Nd or a noble gas. Eleven electron barriers with those metals, seven of them Cr's, were then 0.77 eV off, or 0.43 without Cr on BN, which was 2.2 eV too low. Three more were stopped unfinished.", "properties": {"electron barrier": {"bar": "missed, with an error in a change of substrate of 0.63 eV, against a bar of 0.40 and 1.31 for predicting no change", "least_change_taken_as_resolved": "0.65 eV"}, "hole barrier": {"bar": "missed, with an error in a change of substrate of 0.80 eV, against a bar of 0.40 and 1.71 for predicting no change", "least_change_taken_as_resolved": "0.8 eV"}}, "failed": {"a barrier's change between two metals on one substrate": "an error of 0.44 eV, against a bar of 0.40 and 0.38 for predicting no change", "work of separation": "an error in a change of 1.04 J/m², against a bar of 0.45 and 0.54 for predicting no change"}}, "known_limit": "Against measurements of liquid metals on crystals with a gap, this method's works of separation did worse than predicting no change. They are those of ideal, clean faces, and can be many times the measured ones, above all on diamond, SiC and nitrides. Our DFT code often warns that a k-mesh, which is shifted off Γ, lacks the crystal's symmetry. For 107 bulk crystals with that warning, the HSE06 gaps were within 0.1 eV of VASP's. Its effect on the slabs is untested.", "warnings": ["Nothing tests how far the two crystals would react in time, or whether this interface could be grown. Other faces, endings or oxygen contents can give very different values."], "caution": "Some of these results are doubtful; see the notes after them.", "substrate": {"formula": "Y2Ti2O7", "space_group": "Fd-3m", "lattice_lengths_A": [10.079, 10.079, 10.079], "face": "(100)", "cells_in_the_ending": 1, "outer_planes_before_relaxing": "O, YTi at 1.3 Å, O at 2.1 Å, O₄ at 2.5 Å (the cut goes through a plane of O₅, and leaves it partly filled, with O)", "on_the_relaxed_bare_face": "each element's outermost atom lies at a depth of 0.0 Å for O, 1.2 Å for Y and 1.2 Å for Ti", "hse06_gap_eV": 4.5, "r2scan_rvv10_gap_without_spin_orbit_coupling_eV": 3.29, "spin_orbit_coupling_included": true, "bare_ionisation_energy_eV": 7.15, "bare_electron_affinity_eV": 2.64}, "film": {"formula": "PdCu3", "space_group": "Pm-3m", "lattice_lengths_A": [3.665, 3.665, 3.665], "face": "(100)", "cells_in_the_ending": 1, "outer_planes_before_relaxing": "Cu₂, PdCu at 1.8 Å", "on_the_relaxed_bare_face": "each element's outermost atom lies at a depth of 0.0 Å for Cu and 1.8 Å for Pd", "note": "The lattice lengths are the unstrained crystal's, and the bare levels the strained film's.", "bare_work_function_eV": 4.74}, "fit": "4 cells of PdCu₃(100) on 1 of Y₂Ti₂O₇(100), with [001] along [011], in 50.8 Å² and 152 atoms; the film is strained by −2.8% and −2.8% in the plane and +3.3% along its normal", "values": {"electron_barrier_eV": 1.4, "hole_barrier_eV": 3.1, "work_of_separation_J_per_m2": 0.88, "shortest_distance_across_A": 1.93, "interface_dipole_eV": 0.7}, "standard_errors": {"work_of_separation_J_per_m2": 0.02, "electron_barrier_eV": 0.49, "hole_barrier_eV": 0.49, "interface_dipole_eV": 0.28}, "definitions": {"electron_barrier_eV": "The substrate's conduction edge less the Fermi level.", "hole_barrier_eV": "The Fermi level less the substrate's valence edge.", "work_of_separation_J_per_m2": "The energy to part the interface into two relaxed slabs, with the film still strained.", "shortest_distance_across_A": "The shortest distance between an atom of the substrate and one of the film.", "interface_dipole_eV": "How far joining raises the film's levels against the substrate's, from where a common vacuum level puts them.", "standard_errors": "Rough allowances for tied endings, a field in a slab, charge in r²SCAN's bands or a semimetal's gap on the k-mesh. They aren't statistical, and leave out the method's own error."}, "search": ["the learned potential PET-MAD, with D3's dispersion, relaxed 32 placings of 4 pairs of endings, and has a work of separation of 1.06 J/m² for this one", "Y₂Ti₂O₇ ends, before relaxing and in one cell of its face, in O, YTi at 1.3 Å, O at 2.1 Å, O₄ at 2.5 Å (the cut goes through a plane of O₅, and leaves it partly filled, with O)", "PdCu₃ ends, before relaxing and in one cell of its face, in Cu₂, PdCu at 1.8 Å"], "other_endings": ["in the same DFT with Y₂Ti₂O₇ ending in O₂, YTi at 1.3 Å, O at 2.1 Å, O₃ at 2.5 Å (the cut goes through a plane of O₅, and leaves it partly filled, with O₂), which ranks 0.06 J/m² behind: electron barrier 0.38 eV, hole barrier 4.12 eV, dipole −0.08 eV and work of separation 0.94 J/m², with a bare ionisation energy of 8.94 eV for Y₂Ti₂O₇ and Cu–O nearest across (its joined cell's furthest atom, of O, moved 0.43 Å; less sure, for charge in r²SCAN's own bands)", "in the same DFT with Y₂Ti₂O₇ ending in O₂, YTi at 1.3 Å, O at 2.1 Å, O₃ at 2.5 Å (the cut goes through a plane of O₅, and leaves it partly filled, with O₂) and PdCu₃ ending in PdCu, Cu₂ at 1.8 Å, which ranks 0.09 J/m² behind: electron barrier 0.42 eV, hole barrier 4.08 eV, dipole +0.13 eV and work of separation 0.92 J/m², with a bare ionisation energy of 8.94 eV for Y₂Ti₂O₇, a bare work function of 4.99 eV for PdCu₃ and Cu–O nearest across (its joined cell's furthest atom, of O, moved 0.50 Å; less sure, for charge in r²SCAN's own bands)", "another pair of endings ties with the first, in this ranking or in the potential's alone, so its values could have come first"], "bonding": "shortest distance across 1.93 Å (Cu–O, the film's atom first); contacts within 1.17 times their covalent radii and 0.7 Å of both atoms' shortest: Cu–O 3.9 per nm² at 1.93–1.97 Å, Cu–Y 2.0 per nm² at 2.97 Å, Cu–Ti 2.0 per nm² at 3.09 Å", "structure": {"cell_A": [[7.127, 0.0, 0.0], [0.0, 7.127, 0.0], [0.0, 0.0, 50.4]], "symbols": "O Y Ti O O O O O O Y Y Ti Ti O O O O O O O Y Y Ti Ti O O O O O O O Y Y Ti Ti O O O O O O O Y Y Ti Ti O O O O O O O Y Y Ti Ti O O O O O O O Y Y Ti Ti O O O O O O O Y Y Ti Ti O O O O O O Y Ti O Pd Cu Cu Cu Pd Cu Cu Cu Pd Cu Cu Cu Pd Cu Cu Cu Pd Cu Cu Cu Pd Cu Cu Cu Pd Cu Cu Cu Pd Cu Cu Cu Pd Cu Cu Cu Pd Cu Cu Cu Pd Cu Cu Cu Pd Cu Cu Cu Pd Cu Cu Cu Pd Cu Cu Cu Pd Cu Cu Cu Pd Cu Cu Cu", "substrate_atoms": 88, "positions_from_the_learned_potential_A": [[1.93, 5.84, 6.84], [2.17, 3.99, 8.1], [1.79, 7.1, 8.1], [0.15, 0.42, 8.71], [0.3, 3.69, 9.01], [2.77, 1.56, 8.58], [4.84, 6.04, 9.14], [2.01, 5.83, 9.37], [3.58, 3.69, 9.73], [6.82, 5.61, 9.98], [7.1, 2.03, 10.38], [3.46, 1.92, 10.37], [3.73, 5.54, 10.42], [3.56, 0.15, 11.28], [7.11, 0.08, 11.53], [5.07, 2.2, 11.35], [2.23, 5.06, 11.75], [5.13, 5.12, 11.6], [2.0, 2.16, 11.4], [7.12, 3.55, 12.17], [5.39, 0.02, 12.87], [1.77, 7.1, 12.81], [1.79, 3.69, 12.85], [5.38, 3.6, 12.88], [3.56, 3.56, 13.66], [3.56, -0.0, 14.11], [5.67, 5.02, 14.11], [1.46, 2.1, 14.11], [5.67, 2.1, 14.11], [1.46, 5.02, 14.11], [7.13, -0.0, 14.56], [3.56, 1.78, 15.37], [3.56, 5.35, 15.37], [-0.0, 5.35, 15.37], [-0.0, 1.78, 15.37], [-0.0, 3.56, 16.18], [3.56, 3.56, 16.63], [1.46, 5.67, 16.63], [5.67, 1.46, 16.63], [1.46, 1.46, 16.63], [5.67, 5.67, 16.63], [3.56, -0.0, 17.08], [1.78, 3.56, 17.89], [5.35, 3.56, 17.89], [5.35, -0.0, 17.89], [1.78, -0.0, 17.89], [0.0, 0.0, 18.7], [7.13, 3.56, 19.15], [2.1, 1.46, 19.15], [5.02, 5.67, 19.15], [2.1, 5.67, 19.15], [5.02, 1.46, 19.15], [3.56, 3.56, 19.6], [0.0, 5.35, 20.41], [0.0, 1.78, 20.41], [3.56, 1.78, 20.41], [3.56, 5.35, 20.41], [3.56, -0.0, 21.22], [0.0, 0.0, 21.67], [5.02, 2.1, 21.67], [2.1, 5.02, 21.67], [5.02, 5.02, 21.67], [2.1, 2.1, 21.67], [-0.0, 3.56, 22.12], [5.33, 0.06, 22.95], [1.81, 7.13, 22.91], [1.79, 3.53, 22.87], [5.33, 3.44, 22.93], [3.54, 3.55, 23.68], [3.56, 7.11, 24.23], [5.56, 5.02, 24.32], [1.53, 2.05, 24.16], [5.75, 2.1, 24.08], [1.51, 5.0, 24.37], [7.13, 7.04, 24.53], [3.34, 1.68, 25.67], [3.53, 5.16, 25.35], [7.02, 5.27, 25.33], [0.19, 1.65, 25.42], [0.03, 3.52, 26.04], [3.9, 3.54, 26.75], [5.61, 1.36, 26.51], [1.39, 1.23, 26.64], [6.31, 5.69, 27.09], [3.69, 6.77, 27.04], [5.77, 3.34, 27.71], [5.29, 0.0, 27.67], [5.49, 1.35, 29.02], [1.14, 0.42, 43.56], [2.92, 5.77, 43.38], [2.92, 0.42, 41.64], [1.14, 5.77, 41.64], [1.15, 0.42, 39.76], [2.93, 5.77, 39.75], [2.93, 0.42, 37.9], [1.15, 5.77, 37.9], [1.15, 0.42, 36.0], [2.93, 5.77, 36.0], [2.92, 0.42, 34.13], [1.15, 5.77, 34.13], [1.13, 0.43, 32.21], [2.92, 5.78, 32.25], [2.89, 0.31, 30.36], [1.07, 5.73, 30.38], [4.7, 0.42, 43.56], [6.49, 5.77, 43.38], [6.49, 0.42, 41.64], [4.7, 5.77, 41.64], [4.71, 0.42, 39.76], [6.49, 5.77, 39.75], [6.49, 0.42, 37.9], [4.71, 5.77, 37.9], [4.71, 0.42, 36.0], [6.49, 5.77, 36.0], [6.49, 0.42, 34.13], [4.7, 5.77, 34.14], [4.7, 0.41, 32.24], [6.49, 5.78, 32.28], [6.54, 0.45, 30.37], [4.78, 5.7, 30.37], [1.14, 3.99, 43.56], [2.92, 2.2, 43.38], [2.92, 3.99, 41.64], [1.14, 2.2, 41.64], [1.15, 3.99, 39.76], [2.93, 2.2, 39.75], [2.93, 3.99, 37.9], [1.15, 2.2, 37.9], [1.15, 3.99, 36.0], [2.93, 2.2, 36.0], [2.92, 3.99, 34.15], [1.15, 2.2, 34.14], [1.16, 3.98, 32.27], [2.92, 2.19, 32.25], [2.92, 4.09, 30.37], [1.23, 2.25, 30.38], [4.7, 3.99, 43.56], [6.49, 2.2, 43.38], [6.49, 3.99, 41.64], [4.7, 2.2, 41.64], [4.71, 3.99, 39.76], [6.49, 2.2, 39.75], [6.49, 3.99, 37.9], [4.71, 2.2, 37.9], [4.71, 3.99, 36.0], [6.49, 2.2, 36.0], [6.49, 3.99, 34.14], [4.7, 2.2, 34.14], [4.68, 3.99, 32.28], [6.48, 2.2, 32.3], [6.5, 3.97, 30.49], [4.58, 2.28, 30.42]], "relaxed_positions_A": [[1.93, 5.84, 6.84], [2.17, 3.99, 8.1], [1.79, 7.1, 8.1], [0.15, 0.42, 8.71], [0.3, 3.69, 9.01], [2.77, 1.56, 8.58], [4.84, 6.04, 9.14], [2.01, 5.83, 9.37], [3.58, 3.69, 9.73], [6.82, 5.61, 9.98], [7.1, 2.03, 10.38], [3.46, 1.92, 10.37], [3.73, 5.54, 10.42], [3.56, 0.15, 11.28], [7.11, 0.08, 11.53], [5.07, 2.2, 11.35], [2.23, 5.06, 11.75], [5.13, 5.12, 11.6], [2.0, 2.16, 11.4], [7.12, 3.55, 12.17], [5.39, 0.02, 12.87], [1.77, 7.1, 12.81], [1.79, 3.69, 12.85], [5.38, 3.6, 12.88], [3.56, 3.56, 13.66], [3.56, 0.0, 14.11], [5.67, 5.02, 14.11], [1.46, 2.1, 14.11], [5.67, 2.1, 14.11], [1.46, 5.02, 14.11], [7.13, 0.0, 14.56], [3.56, 1.78, 15.37], [3.56, 5.35, 15.37], [0.0, 5.35, 15.37], [0.0, 1.78, 15.37], [0.0, 3.56, 16.18], [3.56, 3.56, 16.63], [1.46, 5.67, 16.63], [5.67, 1.46, 16.63], [1.46, 1.46, 16.63], [5.67, 5.67, 16.63], [3.56, 0.0, 17.08], [1.78, 3.56, 17.89], [5.35, 3.56, 17.89], [5.35, 0.0, 17.89], [1.78, 0.0, 17.89], [0.0, 0.0, 18.7], [7.13, 3.56, 19.15], [2.1, 1.46, 19.15], [5.02, 5.67, 19.15], [2.1, 5.67, 19.15], [5.02, 1.46, 19.15], [3.56, 3.56, 19.6], [0.0, 5.35, 20.41], [0.0, 1.78, 20.41], [3.56, 1.78, 20.41], [3.56, 5.35, 20.41], [3.56, 0.0, 21.22], [0.0, 0.0, 21.67], [5.02, 2.1, 21.67], [2.1, 5.02, 21.67], [5.02, 5.02, 21.67], [2.1, 2.1, 21.67], [0.0, 3.56, 22.12], [5.33, 0.06, 22.95], [1.82, 7.13, 22.92], [1.81, 3.54, 22.89], [5.35, 3.45, 22.93], [3.55, 3.57, 23.64], [3.56, 7.1, 24.24], [5.57, 5.01, 24.3], [1.54, 2.04, 24.16], [5.74, 2.09, 24.08], [1.52, 4.99, 24.37], [7.13, 7.03, 24.51], [3.32, 1.63, 25.73], [3.54, 5.15, 25.37], [7.02, 5.26, 25.34], [0.17, 1.64, 25.42], [0.02, 3.51, 26.03], [3.91, 3.52, 26.73], [5.61, 1.33, 26.51], [1.36, 1.2, 26.64], [6.27, 5.67, 27.06], [3.67, 6.78, 27.05], [5.77, 3.32, 27.72], [5.27, -0.01, 27.71], [5.48, 1.38, 29.0], [1.13, 0.43, 43.63], [2.91, 5.78, 43.45], [2.91, 0.43, 41.71], [1.13, 5.78, 41.71], [1.13, 0.43, 39.83], [2.91, 5.78, 39.82], [2.92, 0.43, 37.96], [1.13, 5.78, 37.96], [1.13, 0.43, 36.07], [2.92, 5.78, 36.07], [2.91, 0.43, 34.16], [1.14, 5.79, 34.17], [1.12, 0.44, 32.25], [2.91, 5.79, 32.28], [2.88, 0.36, 30.41], [1.09, 5.76, 30.41], [4.69, 0.43, 43.63], [6.48, 5.78, 43.45], [6.48, 0.43, 41.71], [4.69, 5.78, 41.71], [4.7, 0.43, 39.83], [6.48, 5.78, 39.82], [6.48, 0.43, 37.96], [4.7, 5.78, 37.96], [4.7, 0.43, 36.07], [6.48, 5.78, 36.07], [6.48, 0.44, 34.17], [4.69, 5.78, 34.17], [4.69, 0.42, 32.27], [6.48, 5.79, 32.3], [6.53, 0.43, 30.38], [4.74, 5.72, 30.42], [1.13, 4.0, 43.63], [2.91, 2.22, 43.45], [2.91, 4.0, 41.71], [1.13, 2.22, 41.71], [1.13, 4.0, 39.83], [2.91, 2.22, 39.82], [2.92, 4.0, 37.96], [1.13, 2.22, 37.96], [1.13, 4.0, 36.07], [2.92, 2.22, 36.07], [2.91, 4.0, 34.18], [1.14, 2.21, 34.17], [1.15, 3.99, 32.3], [2.91, 2.2, 32.27], [2.9, 4.07, 30.41], [1.18, 2.25, 30.42], [4.69, 4.0, 43.63], [6.48, 2.22, 43.45], [6.48, 4.0, 41.71], [4.69, 2.22, 41.71], [4.7, 4.0, 39.83], [6.48, 2.22, 39.82], [6.48, 4.0, 37.96], [4.7, 2.22, 37.96], [4.7, 4.0, 36.07], [6.48, 2.22, 36.07], [6.48, 4.0, 34.17], [4.69, 2.21, 34.17], [4.67, 4.0, 32.31], [6.47, 2.21, 32.3], [6.49, 4.02, 30.51], [4.6, 2.29, 30.45]], "largest_force_eV_per_A": 0.018}, "notes_on_the_results": {"warnings": ["Y₂Ti₂O₇'s bare levels, and so the dipole, are those of its partly filled plane, and may be far from a real surface's. So may the line-up, where the crystals hardly bond."]}, "run_times": ["structure search with the learned potential PET-MAD and D3 (152 atoms): 384 s on 16 vCPUs (AMD EPYC).", "r²SCAN+rVV10 potentials and edges of a bulk crystal in our DFT code (22 atoms): 8 s on 16 vCPUs (AMD EPYC).", "HSE06 band edges of a bulk crystal in our DFT code (22 atoms): 8 s on 60 vCPUs (AMD EPYC).", "r²SCAN+rVV10 relaxation of a slab in our DFT code, 7 runs (64 to 152 atoms): 28 to 412 s each on 16 vCPUs (AMD EPYC).", "r²SCAN+rVV10 single point of a slab in our DFT code, 3 runs (152 atoms): 445 to 1,041 s each on 60 vCPUs (Intel Xeon).", "r²SCAN+rVV10 single point of a slab in our DFT code, 4 runs (64 to 88 atoms): 82 to 249 s each on 16 vCPUs (AMD EPYC, Intel Xeon)."]}